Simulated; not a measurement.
{"series": "Pairs of F on a site of O with a defect on a site of Ge in quartz-type GeO2, at the charge +1", "what_changes": "the partner", "about": "These values are gathered from the members' own records, and the series may have further members that aren't given here. A pair of members is compared in the methods that have both. The methods disagree on it if two put it in opposite orders, each by more than any stated margin, and it's otherwise too close to tell if one is within that margin. Signs are counted likewise. A percentage is null where the mean size is within the margin. Agreement between methods doesn't show that they're right.", "quantities": [{"quantity": "the relaxation volume with the Fermi level tied to the conduction band's edge, in Å³", "methods_and_checks": ["Plane-wave PAW DFT, from supercells' stresses, with each method on its own lattice. Against measurements, and as a share of their mean size, HSE06 missed the volumes of 12 dopants in Si, Ge, GaAs and diamond by 20% on average, the pressure shifts of 16 levels in Si, Ge, GaAs and InP by 19%, and the traceless dipoles of 6 defects in Si and diamond by 26%, with every clear sign right. Most of those levels' shifts are largely the band's own. No other host was checked, and so no oxide or nitride."], "members": [{"member": "Al on a site of Ge", "HSE06": 10.7, "DD-r²SCAN": 9.5, "HSEsol": 7.8}, {"member": "Hf on a site of Ge", "HSE06": 21.9, "DD-r²SCAN": 18.8, "r²SCAN": 16.5}, {"member": "Y on a site of Ge", "HSE06": 22.8, "DD-r²SCAN": 20.2, "r²SCAN": 15.5}], "agreement": {"margin": 0.7, "all methods": {"on_each_member's_sign": {"agree": 3, "disagree": 0}, "on_each_pair's_order": {"agree": 2, "disagree": 1}}, "DD-r²SCAN against HSE06": {"on_each_member's_sign": {"agree": 3, "disagree": 0}, "on_each_pair's_order": {"agree": 3, "disagree": 0}, "mean_difference": -2.3, "mean_absolute_difference_as_percent_of_the_mean_size": 12.5, "mean_absolute_difference_in_changes_between_members_as_percent_of_their_mean_size": 15.7}, "r²SCAN against HSE06": {"on_each_member's_sign": {"agree": 2, "disagree": 0}, "on_each_pair's_order": {"agree": 0, "disagree": 1}, "mean_difference": -6.35, "mean_absolute_difference_as_percent_of_the_mean_size": 28.4, "mean_absolute_difference_in_changes_between_members_as_percent_of_their_mean_size": 211.1}}}]}